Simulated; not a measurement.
{"series": "Pt at the grain boundaries of Mo (bcc)", "what_changes": "the boundary", "about": "These values are gathered from the members' own records, and the series may have further members that aren't given here. A pair of members is compared in the methods that have both. The methods disagree on it if two put it in opposite orders, each by more than any stated margin, and it's otherwise too close to tell if one is within that margin. Signs are counted likewise. A percentage is null where the mean size is within the margin. Agreement between methods doesn't show that they're right.", "quantities": [{"quantity": "segregation energy, in eV: the guest's lowest form at the boundary less its lowest in the bulk, so negative where it's bound", "methods_and_checks": ["r²SCAN relaxations, from a learned potential's search, with the other methods as single points on those structures, scaled to their own lattices. They're at 0 K, with one guest in a small periodic cell. In our tests on 14 cases in metals, twice the area moved the lowest segregation energy by 0.04 eV on average (6% of the mean size, and at most 0.20 eV), and the change in the work of separation by 0.05 eV on average (5% of the mean size, and at most 0.39 eV). Harder searches on other potentials found a form over 0.05 eV lower, in the bulk or at the boundary, in none of 40 random cases, and on the faces in 1 of 40. This sort missed its lab check, of segregation energies in metals. Differences between guests' enthalpies in one metal were off by 0.43 eV, or 139% of their measured size. The median of three of our higher-energy boundaries stood for a polycrystal. Ours is the lowest site's energy at 0 K, while a measurement is made hot, and averages over many sites."], "members": [{"member": "Σ3 (112)[1-10] symmetric tilt boundary", "r²SCAN": -0.62, "PBEsol": -0.6, "RPBE": -0.58}, {"member": "Σ5 (310)[001] symmetric tilt boundary", "r²SCAN": -0.91, "PBEsol": -0.9, "RPBE": -0.87}, {"member": "Σ13 (431)[-111] symmetric tilt boundary", "r²SCAN": -1.05, "PBEsol": -0.96, "RPBE": -0.94}, {"member": "Σ13 (510)[001] symmetric tilt boundary", "r²SCAN": -1.01, "PBEsol": -0.99, "RPBE": -1.0}, {"member": "Σ3 (111)[1-10] symmetric tilt boundary", "r²SCAN": -1.47, "PBEsol": -1.34, "RPBE": -1.33}, {"member": "Σ17 (530)[001] symmetric tilt boundary", "r²SCAN": -1.39, "PBEsol": -1.28, "RPBE": -1.27}, {"member": "Σ9 (114)[1-10] symmetric tilt boundary", "r²SCAN": -1.4, "PBEsol": -1.31, "RPBE": -1.25}, {"member": "Σ19 (116)[1-10] symmetric tilt boundary", "r²SCAN": -1.62, "PBEsol": -1.57, "RPBE": -1.54}, {"member": "Σ5 (210)[001] symmetric tilt boundary", "r²SCAN": -1.2, "PBEsol": -1.12, "RPBE": -1.12}, {"member": "Σ9 (221)[1-10] symmetric tilt boundary", "r²SCAN": -1.74, "PBEsol": -1.64, "RPBE": -1.59}], "agreement": {"margin": 0.05, "all methods": {"on_each_member's_sign": {"agree": 10, "disagree": 0}, "on_each_pair's_order": {"agree": 41, "disagree": 0, "too_close_to_tell": 4}}, "PBEsol against r²SCAN": {"on_each_member's_sign": {"agree": 10, "disagree": 0}, "on_each_pair's_order": {"agree": 42, "disagree": 0, "too_close_to_tell": 3}, "mean_difference": 0.07, "mean_absolute_difference_as_percent_of_the_mean_size": 5.6, "mean_absolute_difference_in_changes_between_members_as_percent_of_their_mean_size": 12.0}, "RPBE against r²SCAN": {"on_each_member's_sign": {"agree": 10, "disagree": 0}, "on_each_pair's_order": {"agree": 42, "disagree": 0, "too_close_to_tell": 3}, "mean_difference": 0.092, "mean_absolute_difference_as_percent_of_the_mean_size": 7.4, "mean_absolute_difference_in_changes_between_members_as_percent_of_their_mean_size": 14.4}}}, {"quantity": "change in the ideal work of separation, in eV for each guest, when the boundary is parted into two free faces, with the guest in its lowest form on or just under either face", "methods_and_checks": ["r²SCAN relaxations, from a learned potential's search, with the other methods as single points on those structures, scaled to their own lattices. They're at 0 K, with one guest in a small periodic cell. In our tests on 14 cases in metals, twice the area moved the lowest segregation energy by 0.04 eV on average (6% of the mean size, and at most 0.20 eV), and the change in the work of separation by 0.05 eV on average (5% of the mean size, and at most 0.39 eV). Harder searches on other potentials found a form over 0.05 eV lower, in the bulk or at the boundary, in none of 40 random cases, and on the faces in 1 of 40. This sort passed its lab check, of the sign of a guest's effect on cohesion in metals. Most of those measurements are loose, and the size of the change is unchecked."], "members": [{"member": "Σ3 (112)[1-10] symmetric tilt boundary", "r²SCAN": -0.71, "PBEsol": -0.64, "RPBE": -0.73}, {"member": "Σ5 (310)[001] symmetric tilt boundary", "r²SCAN": -0.84, "PBEsol": -0.78, "RPBE": -0.86}, {"member": "Σ13 (431)[-111] symmetric tilt boundary", "r²SCAN": -0.55, "PBEsol": -0.53, "RPBE": -0.62}, {"member": "Σ13 (510)[001] symmetric tilt boundary", "r²SCAN": -1.08, "PBEsol": -0.99, "RPBE": -0.99}, {"member": "Σ3 (111)[1-10] symmetric tilt boundary", "r²SCAN": 0.11, "PBEsol": 0.11, "RPBE": -0.07}, {"member": "Σ17 (530)[001] symmetric tilt boundary", "r²SCAN": -0.38, "PBEsol": -0.41, "RPBE": -0.49}, {"member": "Σ9 (114)[1-10] symmetric tilt boundary", "r²SCAN": -0.36, "PBEsol": -0.33, "RPBE": -0.5}, {"member": "Σ19 (116)[1-10] symmetric tilt boundary", "r²SCAN": -0.43, "PBEsol": -0.36, "RPBE": -0.43}, {"member": "Σ5 (210)[001] symmetric tilt boundary", "note": "Relaxed again without the guest, the host of the lowest form on the faces ends in another form, 0.25 eV below the clean parted cell in r²SCAN. The guest's energies there count from that host. If it takes that form only once the guest has gone, they're too high by as much.", "r²SCAN": -0.69, "PBEsol": -0.65, "RPBE": -0.74}, {"member": "Σ9 (221)[1-10] symmetric tilt boundary", "r²SCAN": 0.03, "PBEsol": 0.02, "RPBE": -0.13}], "agreement": {"margin": 0.05, "all methods": {"on_each_member's_sign": {"agree": 8, "disagree": 1, "too_close_to_tell": 1}, "on_each_pair's_order": {"agree": 41, "disagree": 1, "too_close_to_tell": 3}}, "PBEsol against r²SCAN": {"on_each_member's_sign": {"agree": 9, "disagree": 0, "too_close_to_tell": 1}, "on_each_pair's_order": {"agree": 41, "disagree": 0, "too_close_to_tell": 4}, "mean_difference": 0.034, "mean_absolute_difference_as_percent_of_the_mean_size": 8.1, "mean_absolute_difference_in_changes_between_members_as_percent_of_their_mean_size": 10.8}, "RPBE against r²SCAN": {"on_each_member's_sign": {"agree": 8, "disagree": 1, "too_close_to_tell": 1}, "on_each_pair's_order": {"agree": 41, "disagree": 1, "too_close_to_tell": 3}, "mean_difference": -0.066, "mean_absolute_difference_as_percent_of_the_mean_size": 16.2, "mean_absolute_difference_in_changes_between_members_as_percent_of_their_mean_size": 22.7}}}]}